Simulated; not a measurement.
{"material": "R-3c TeO₃(01-12) on Cmc2₁ Y₃GaO₆(110)", "family": "junctions of semiconductors and insulators", "design": {"substrate": "Y3GaO6", "film": "TeO3", "fit": 1}, "method": "One abrupt interface between two stoichiometric slabs in vacuum, at 0 K, with the film strained to the substrate. Indices are on the axes of each space group's standard setting. Each crystal was relaxed beforehand in r²SCAN+rVV10 in VASP. The learned potential PET-MAD ranked its faces and endings, and with D3 chose the arrangement, and but for magnetic metals and some other magnets set the film's thinning and inner displacements and each slab's far face, which DFT holds as they are. r²SCAN+rVV10 in our DFT code (PAW, 480 eV, dipole correction) relaxed up to 6 Å on each side of the interface, and the same atoms of each slab alone, for up to three pairs of endings. The values are those of the pair with the highest work of separation less the cost of its two cuts, which is the potential's less what the bare slabs gain in DFT. Band edges are those of the unstrained bulk crystals in HSE06, plus any spin–orbit shift from r²SCAN in VASP, lined up by the atoms' potentials in each slab's middle, and followed to the interface along any field there.", "check_against_measurements": {"summary": "The valence offsets were compared with published measurements on 103 pairs, whatever face was measured, and the conduction offsets on 40, many of them derived from measured gaps. They were 0.91 and 0.93 eV off (root mean square). Half of the valence offsets were within 0.38 eV, but 19 missed by over 1 eV, and the worst by 3.9 eV. Sorted afterwards, those with a face that is said to be made neutral by a partly filled plane, or with a warning of a field, did no better than predicting no change, and those with a gap of over 6 eV were about 1.2 eV off. The work and the dipole are unchecked. About a fifth of the library was added after this comparison: most of its magnets, ordered alloys and semimetals, every crystal of over 24 atoms, and those with Pr, Nd or a noble gas.", "properties": {"valence offset": {"bar": "missed, with a mean error in a change of 0.92 eV, against a bar of 0.35 and 1.76 for predicting no change", "least_change_taken_as_resolved": "0.95 eV"}, "conduction offset": {"bar": "missed, with a mean error in a change of 0.70 eV, against a bar of 0.35 and 1.42 for predicting no change", "least_change_taken_as_resolved": "0.95 eV"}}}, "known_limit": "Our DFT code often warns that a k-mesh, which is shifted off Γ, lacks the crystal's symmetry. For 107 bulk crystals with that warning, the HSE06 gaps were within 0.1 eV of VASP's. Its effect on the slabs is untested.", "warnings": ["Nothing tests how far the two crystals would react in time, or whether this interface could be grown. Other faces, endings or oxygen contents can give very different values."], "caution": "Some of these results are doubtful; see the notes after them.", "substrate": {"formula": "Y3GaO6", "space_group": "Cmc2_1", "lattice_lengths_A": [8.82, 11.061, 5.396], "face": "(110)", "cells_in_the_ending": 1, "outer_planes_before_relaxing": "O, YO at 0.4 Å, GaO at 1.1 Å, YO at 1.9 Å", "on_the_relaxed_bare_face": "each element's outermost atom lies at a depth of 0.0 Å for O, 0.3 Å for Y and 0.7 Å for Ga", "hse06_gap_eV": 5.43, "r2scan_rvv10_gap_without_spin_orbit_coupling_eV": 4.34, "spin_orbit_coupling_included": true, "bare_ionisation_energy_eV": 6.37, "bare_electron_affinity_eV": 0.93}, "film": {"formula": "TeO3", "space_group": "R-3c", "lattice_lengths_A": [4.883, 4.883, 13.041], "face": "(01-12)", "cells_in_the_ending": 1, "outer_planes_before_relaxing": "O, O₂ at 1.3 Å, Te₂ at 1.8 Å, O₂ at 2.3 Å (the cut goes through a plane of O₂, and leaves it partly filled, with O)", "on_the_relaxed_bare_face": "each element's outermost atom lies at a depth of 0.0 Å for O and 1.6 Å for Te", "note": "The lattice lengths are the unstrained crystal's, and the bare levels the strained film's.", "hse06_gap_eV": 3.15, "r2scan_rvv10_gap_without_spin_orbit_coupling_eV": 2.13, "spin_orbit_coupling_included": true, "bare_ionisation_energy_eV": 11.13, "bare_electron_affinity_eV": 7.99}, "fit": "3 cells of TeO₃(01-12) on 2 of Y₃GaO₆(110), with [01-1-1] along [001], in 76.3 Å² and 264 atoms; the film is strained by +4.1% and −3.4% in the plane and −0.5% along its normal", "values": {"valence_offset_eV": -1.77, "conduction_offset_eV": -4.06, "work_of_separation_J_per_m2": 2.06, "shortest_distance_across_A": 1.86, "interface_dipole_eV": 2.99, "alignment": "staggered (type II), with the lower conduction edge in TeO₃ and the higher valence edge in Y₃GaO₆"}, "standard_errors": {}, "definitions": {"valence_offset_eV": "The film's valence edge less the substrate's.", "conduction_offset_eV": "The film's conduction edge less the substrate's.", "work_of_separation_J_per_m2": "The energy to part the interface into two relaxed slabs, with the film still strained.", "shortest_distance_across_A": "The shortest distance between an atom of the substrate and one of the film.", "interface_dipole_eV": "How far joining raises the film's levels against the substrate's, from where a common vacuum level puts them."}, "search": ["the learned potential PET-MAD, with D3's dispersion, relaxed 32 placings, and has a work of separation of 2.15 J/m² for this one", "Y₃GaO₆ ends, before relaxing and in one cell of its face, in O, YO at 0.4 Å, GaO at 1.1 Å, YO at 1.9 Å", "TeO₃ ends, before relaxing and in one cell of its face, in O, O₂ at 1.3 Å, Te₂ at 1.8 Å, O₂ at 2.3 Å (the cut goes through a plane of O₂, and leaves it partly filled, with O)"], "other_endings": [], "bonding": "shortest distance across 1.86 Å (Te–O, the film's atom first); contacts within 1.17 times their covalent radii and 0.7 Å of both atoms' shortest: Te–O 3.9 per nm² at 1.86–2.00 Å, O–Ga 2.6 per nm² at 2.05–2.07 Å, O–Y 6.6 per nm² at 2.23–2.46 Å", "structure": {"cell_A": [[5.396, 0.0, 0.0], [0.0, 14.147, 0.0], [0.0, 0.0, 56.0]], "symbols": "O Y O Ga O Y O O Y O O Y O O Y O Ga O Y O O Y O Ga O Y O O Y O O Y O O Y O Ga O Y O O Y O Ga O Y O O Y O O Y O O Y O Ga O Y O O Y O Ga O Y O O Y O O Y O O Y O Ga O Y O O Y O Ga O Y O O Y O O Y O O Y O Ga O Y O O Y O Ga O Y O O Y O O Y O O Y O Ga O Y O O O O Te Te O O O O O O Te Te O O O O O O Te Te O O O O O O Te Te O O O O O O Te Te O O O O O O Te Te O O O O O O Te Te O O O O O O Te Te O O O O O O Te Te O O O O O O Te Te O O O O O O Te Te O O O O O O Te Te O O O O O O Te Te O O O O O O Te Te O O O O O O Te Te O O O O O O Te Te O O O O O O Te Te O O O O O O Te Te O O O", "substrate_atoms": 120, "positions_from_the_learned_potential_A": [[1.51, 6.77, 7.14], [2.26, 4.75, 7.43], [1.37, 2.82, 7.39], [2.21, 1.25, 7.88], [3.99, 1.38, 8.21], [5.18, 6.66, 8.8], [3.93, 4.74, 8.69], [1.18, 4.93, 9.25], [5.35, 3.0, 9.33], [1.27, 1.09, 9.57], [3.99, 6.8, 10.7], [2.69, 4.8, 10.86], [3.92, 2.92, 11.07], [1.21, 3.19, 11.37], [2.44, 1.34, 11.47], [1.4, 6.39, 12.09], [4.98, 6.58, 12.25], [4.01, 5.1, 12.85], [5.15, 3.15, 12.98], [4.2, 0.84, 13.31], [1.5, 1.51, 13.85], [2.45, 6.28, 14.19], [1.31, 4.33, 14.31], [2.28, 2.85, 14.92], [4.1, 3.04, 15.07], [5.15, 1.02, 15.64], [3.92, 6.24, 15.81], [1.22, 6.53, 16.04], [0.0, 4.61, 16.32], [1.31, 2.59, 16.49], [4.01, 1.34, 17.57], [2.7, 6.38, 17.74], [3.92, 4.47, 18.02], [1.22, 4.76, 18.25], [2.45, 2.9, 18.42], [1.4, 0.88, 18.99], [4.98, 1.08, 19.14], [4.01, 6.67, 19.75], [5.15, 4.72, 19.87], [4.2, 2.41, 20.21], [1.5, 3.09, 20.75], [2.45, 0.78, 21.08], [1.31, 5.9, 21.21], [2.28, 4.43, 21.75], [4.08, 4.62, 21.95], [5.18, 2.64, 22.84], [3.89, 0.76, 22.76], [1.17, 0.98, 22.8], [5.2, 6.21, 23.17], [1.26, 4.34, 23.27], [3.74, 3.04, 24.53], [2.58, 0.91, 24.57], [3.56, 6.06, 24.9], [0.85, 6.19, 25.15], [2.15, 4.31, 25.23], [0.88, 2.51, 25.06], [4.79, 2.52, 26.15], [3.78, 1.07, 26.35], [4.73, 6.08, 26.67], [3.88, 3.88, 27.22], [1.51, 13.84, 7.14], [2.26, 11.82, 7.43], [1.37, 9.89, 7.39], [2.21, 8.33, 7.88], [3.99, 8.45, 8.21], [5.18, 13.74, 8.8], [3.93, 11.81, 8.69], [1.18, 12.0, 9.25], [5.35, 10.07, 9.33], [1.27, 8.16, 9.57], [3.99, 13.87, 10.7], [2.69, 11.88, 10.86], [3.92, 10.0, 11.07], [1.21, 10.26, 11.37], [2.44, 8.41, 11.47], [1.4, 13.47, 12.09], [4.98, 13.65, 12.25], [4.01, 12.17, 12.85], [5.15, 10.22, 12.98], [4.2, 7.91, 13.31], [1.5, 8.59, 13.85], [2.45, 13.35, 14.19], [1.31, 11.4, 14.31], [2.28, 9.92, 14.92], [4.1, 10.11, 15.07], [5.15, 8.1, 15.64], [3.92, 13.31, 15.81], [1.22, 13.6, 16.04], [0.0, 11.69, 16.32], [1.31, 9.66, 16.49], [4.01, 8.41, 17.57], [2.7, 13.46, 17.74], [3.92, 11.54, 18.02], [1.22, 11.84, 18.25], [2.45, 9.97, 18.42], [1.4, 7.96, 18.99], [4.98, 8.15, 19.14], [4.01, 13.74, 19.75], [5.15, 11.79, 19.87], [4.2, 9.49, 20.21], [1.5, 10.16, 20.75], [2.45, 7.85, 21.08], [1.31, 12.98, 21.21], [2.26, 11.46, 21.83], [4.1, 11.58, 22.06], [5.09, 9.75, 23.21], [3.75, 7.97, 22.9], [1.07, 8.07, 22.95], [5.36, 13.25, 23.19], [1.37, 11.26, 23.46], [3.74, 9.8, 25.21], [2.34, 7.93, 24.73], [3.95, 12.88, 24.88], [1.22, 13.44, 25.11], [2.33, 11.57, 25.56], [0.96, 9.48, 25.57], [4.91, 9.49, 26.62], [3.86, 8.03, 27.41], [5.16, 13.63, 26.66], [3.55, 12.47, 27.62], [2.0, 3.3, 48.86], [0.98, 5.57, 47.58], [3.73, 4.93, 47.71], [2.05, 3.94, 47.18], [4.76, 1.56, 46.84], [3.14, 2.49, 46.43], [0.29, 3.19, 46.57], [4.9, 5.49, 45.16], [2.19, 4.64, 45.31], [4.03, 3.11, 43.97], [1.31, 2.39, 44.02], [5.05, 1.58, 43.41], [2.34, 3.93, 43.48], [0.65, 4.73, 42.95], [3.38, 5.47, 42.91], [2.44, 3.21, 41.66], [5.26, 2.3, 41.67], [1.65, 5.49, 40.39], [4.32, 4.76, 40.43], [2.65, 3.94, 39.9], [5.35, 1.57, 39.9], [3.65, 2.38, 39.42], [0.98, 3.11, 39.39], [0.04, 5.56, 38.13], [2.86, 4.66, 38.14], [4.65, 3.14, 36.86], [1.92, 2.4, 36.9], [0.25, 1.58, 36.37], [2.95, 3.93, 36.37], [1.25, 4.73, 35.9], [3.98, 5.47, 35.86], [3.04, 3.21, 34.6], [0.46, 2.3, 34.61], [2.26, 5.49, 33.33], [4.92, 4.76, 33.37], [3.25, 3.92, 32.83], [0.56, 1.58, 32.84], [4.3, 2.41, 32.27], [1.59, 3.11, 32.25], [0.74, 5.54, 31.07], [3.4, 4.63, 31.01], [5.23, 3.11, 29.74], [2.61, 2.35, 29.6], [0.86, 1.54, 29.25], [3.58, 3.94, 29.23], [1.95, 4.81, 28.67], [4.66, 5.55, 28.87], [0.84, 1.98, 27.44], [2.0, 8.02, 48.86], [0.98, 10.29, 47.58], [3.73, 9.65, 47.71], [2.05, 8.66, 47.18], [4.76, 6.27, 46.84], [3.14, 7.2, 46.43], [0.29, 7.91, 46.57], [4.9, 10.2, 45.16], [2.19, 9.36, 45.31], [4.03, 7.82, 43.97], [1.31, 7.1, 44.02], [5.05, 6.3, 43.41], [2.34, 8.65, 43.48], [0.65, 9.45, 42.95], [3.38, 10.18, 42.91], [2.44, 7.92, 41.66], [5.26, 7.02, 41.67], [1.65, 10.21, 40.39], [4.32, 9.47, 40.43], [2.65, 8.65, 39.9], [5.35, 6.29, 39.9], [3.65, 7.09, 39.42], [0.98, 7.83, 39.39], [0.04, 10.28, 38.13], [2.86, 9.38, 38.14], [4.65, 7.85, 36.86], [1.92, 7.11, 36.9], [0.25, 6.29, 36.37], [2.95, 8.65, 36.37], [1.25, 9.45, 35.9], [3.98, 10.18, 35.86], [3.04, 7.92, 34.6], [0.46, 7.02, 34.61], [2.26, 10.21, 33.33], [4.92, 9.47, 33.37], [3.25, 8.65, 32.84], [0.56, 6.3, 32.86], [4.29, 7.11, 32.3], [1.58, 7.84, 32.27], [0.67, 10.22, 31.01], [3.41, 9.42, 31.02], [5.29, 7.9, 29.91], [2.68, 7.08, 29.92], [0.97, 6.38, 29.39], [3.6, 8.61, 29.3], [2.01, 9.5, 28.64], [4.71, 10.06, 28.51], [1.1, 7.0, 27.65], [2.0, 12.73, 48.86], [0.98, 0.86, 47.58], [3.73, 0.22, 47.71], [2.05, 13.38, 47.18], [4.76, 10.99, 46.84], [3.14, 11.92, 46.43], [0.29, 12.62, 46.57], [4.9, 0.77, 45.16], [2.19, 14.08, 45.31], [4.03, 12.54, 43.97], [1.31, 11.82, 44.02], [5.05, 11.01, 43.41], [2.34, 13.37, 43.48], [0.65, 0.02, 42.95], [3.38, 0.75, 42.91], [2.44, 12.64, 41.66], [5.26, 11.73, 41.67], [1.65, 0.78, 40.39], [4.32, 0.04, 40.43], [2.65, 13.37, 39.9], [5.35, 11.0, 39.9], [3.65, 11.81, 39.42], [0.98, 12.54, 39.39], [0.04, 0.85, 38.13], [2.86, 14.09, 38.14], [4.65, 12.57, 36.86], [1.92, 11.83, 36.9], [0.25, 11.01, 36.37], [2.95, 13.36, 36.37], [1.25, 0.02, 35.9], [3.98, 0.75, 35.86], [3.04, 12.64, 34.6], [0.46, 11.73, 34.61], [2.26, 0.78, 33.33], [4.92, 0.04, 33.37], [3.25, 13.36, 32.85], [0.56, 11.01, 32.83], [4.27, 11.82, 32.31], [1.55, 12.56, 32.3], [0.72, 0.86, 31.03], [3.4, 14.08, 31.05], [5.18, 12.43, 29.87], [2.52, 11.74, 29.99], [0.92, 11.03, 29.27], [3.49, 13.24, 29.34], [1.84, 14.09, 28.75], [4.61, 0.55, 28.76], [0.92, 11.64, 27.47]], "relaxed_positions_A": [[1.51, 6.77, 7.14], [2.26, 4.75, 7.43], [1.37, 2.82, 7.39], [2.21, 1.25, 7.88], [3.99, 1.38, 8.21], [5.18, 6.66, 8.8], [3.93, 4.74, 8.69], [1.18, 4.93, 9.25], [5.35, 3.0, 9.33], [1.27, 1.09, 9.57], [3.99, 6.8, 10.7], [2.69, 4.8, 10.86], [3.92, 2.92, 11.07], [1.21, 3.19, 11.37], [2.44, 1.34, 11.47], [1.4, 6.39, 12.09], [4.98, 6.58, 12.25], [4.01, 5.1, 12.85], [5.15, 3.15, 12.98], [4.2, 0.84, 13.31], [1.5, 1.51, 13.85], [2.45, 6.28, 14.19], [1.31, 4.33, 14.31], [2.28, 2.85, 14.92], [4.1, 3.04, 15.07], [5.15, 1.02, 15.64], [3.92, 6.24, 15.81], [1.22, 6.53, 16.04], [0.0, 4.61, 16.32], [1.31, 2.59, 16.49], [4.01, 1.34, 17.57], [2.7, 6.38, 17.74], [3.92, 4.47, 18.02], [1.22, 4.76, 18.25], [2.45, 2.9, 18.42], [1.4, 0.88, 18.99], [4.98, 1.08, 19.14], [4.01, 6.67, 19.75], [5.15, 4.72, 19.87], [4.2, 2.41, 20.21], [1.5, 3.09, 20.75], [2.45, 0.78, 21.08], [1.31, 5.9, 21.21], [2.29, 4.43, 21.73], [4.08, 4.62, 21.96], [5.19, 2.63, 22.76], [3.9, 0.76, 22.77], [1.18, 0.97, 22.82], [5.23, 6.21, 23.17], [1.26, 4.33, 23.26], [3.82, 3.07, 24.53], [2.61, 0.89, 24.58], [3.59, 6.11, 24.91], [0.89, 6.21, 25.15], [2.19, 4.33, 25.17], [0.95, 2.5, 25.08], [4.84, 2.54, 26.13], [3.83, 1.1, 26.36], [4.78, 6.09, 26.66], [3.93, 3.89, 27.25], [1.51, 13.84, 7.14], [2.26, 11.82, 7.43], [1.37, 9.89, 7.39], [2.21, 8.33, 7.88], [3.99, 8.45, 8.21], [5.18, 13.74, 8.8], [3.93, 11.81, 8.69], [1.18, 12.0, 9.25], [5.35, 10.07, 9.33], [1.27, 8.16, 9.57], [3.99, 13.87, 10.7], [2.69, 11.88, 10.86], [3.92, 10.0, 11.07], [1.21, 10.26, 11.37], [2.44, 8.41, 11.47], [1.4, 13.47, 12.09], [4.98, 13.65, 12.25], [4.01, 12.17, 12.85], [5.15, 10.22, 12.98], [4.2, 7.91, 13.31], [1.5, 8.59, 13.85], [2.45, 13.35, 14.19], [1.31, 11.4, 14.31], [2.28, 9.92, 14.92], [4.1, 10.11, 15.07], [5.15, 8.1, 15.64], [3.92, 13.31, 15.81], [1.22, 13.6, 16.04], [0.0, 11.69, 16.32], [1.31, 9.66, 16.49], [4.01, 8.41, 17.57], [2.7, 13.46, 17.74], [3.92, 11.54, 18.02], [1.22, 11.84, 18.25], [2.45, 9.97, 18.42], [1.4, 7.96, 18.99], [4.98, 8.15, 19.14], [4.01, 13.74, 19.75], [5.15, 11.79, 19.87], [4.2, 9.49, 20.21], [1.5, 10.16, 20.75], [2.45, 7.85, 21.08], [1.31, 12.98, 21.21], [2.26, 11.49, 21.83], [4.09, 11.64, 22.01], [5.12, 9.71, 22.7], [3.79, 7.97, 22.83], [1.11, 8.06, 22.92], [5.36, 13.25, 23.19], [1.36, 11.17, 23.44], [3.88, 9.8, 25.13], [2.39, 7.98, 24.7], [3.96, 12.91, 24.89], [1.25, 13.4, 25.09], [2.37, 11.52, 25.52], [1.2, 9.45, 25.84], [4.99, 9.49, 26.56], [3.93, 8.06, 27.43], [5.19, 13.63, 26.62], [3.63, 12.48, 27.65], [2.09, 3.32, 48.85], [1.07, 5.6, 47.58], [3.82, 4.95, 47.71], [2.14, 3.97, 47.17], [4.84, 1.58, 46.84], [3.23, 2.51, 46.43], [0.38, 3.21, 46.56], [4.98, 5.51, 45.15], [2.28, 4.67, 45.31], [4.12, 3.13, 43.96], [1.4, 2.41, 44.01], [5.14, 1.6, 43.4], [2.43, 3.96, 43.48], [0.74, 4.76, 42.95], [3.47, 5.49, 42.91], [2.52, 3.23, 41.65], [5.35, 2.32, 41.66], [1.74, 5.52, 40.38], [4.41, 4.78, 40.42], [2.74, 3.96, 39.9], [5.44, 1.59, 39.9], [3.74, 2.4, 39.42], [1.07, 3.13, 39.38], [0.13, 5.58, 38.13], [2.95, 4.68, 38.13], [4.74, 3.16, 36.85], [2.01, 2.42, 36.9], [0.34, 1.6, 36.37], [3.04, 3.95, 36.37], [1.34, 4.76, 35.89], [4.07, 5.49, 35.85], [3.13, 3.23, 34.6], [0.55, 2.32, 34.6], [2.35, 5.52, 33.32], [5.01, 4.78, 33.37], [3.34, 3.95, 32.82], [0.65, 1.59, 32.83], [4.39, 2.43, 32.32], [1.69, 3.12, 32.28], [0.83, 5.59, 31.09], [3.49, 4.63, 31.03], [5.28, 3.1, 29.76], [2.68, 2.38, 29.62], [0.94, 1.57, 29.25], [3.67, 3.95, 29.23], [2.02, 4.82, 28.75], [4.74, 5.55, 28.9], [0.91, 2.03, 27.47], [2.09, 8.04, 48.85], [1.07, 10.31, 47.58], [3.82, 9.67, 47.71], [2.14, 8.68, 47.17], [4.84, 6.29, 46.84], [3.23, 7.22, 46.43], [0.38, 7.93, 46.56], [4.98, 10.22, 45.15], [2.28, 9.38, 45.31], [4.12, 7.84, 43.96], [1.4, 7.13, 44.01], [5.14, 6.32, 43.4], [2.43, 8.67, 43.48], [0.74, 9.47, 42.95], [3.47, 10.21, 42.91], [2.52, 7.94, 41.65], [5.35, 7.04, 41.66], [1.74, 10.23, 40.38], [4.41, 9.49, 40.42], [2.74, 8.67, 39.9], [5.44, 6.31, 39.9], [3.74, 7.11, 39.42], [1.07, 7.85, 39.38], [0.13, 10.3, 38.13], [2.95, 9.4, 38.13], [4.74, 7.87, 36.85], [2.01, 7.14, 36.9], [0.34, 6.31, 36.37], [3.04, 8.67, 36.37], [1.34, 9.47, 35.89], [4.07, 10.21, 35.85], [3.13, 7.94, 34.6], [0.55, 7.04, 34.6], [2.35, 10.23, 33.32], [5.01, 9.49, 33.37], [3.35, 8.68, 32.83], [0.65, 6.32, 32.86], [4.38, 7.14, 32.34], [1.68, 7.85, 32.31], [0.76, 10.27, 31.03], [3.5, 9.41, 31.04], [5.35, 7.9, 29.93], [2.74, 7.13, 29.91], [1.05, 6.4, 29.39], [3.69, 8.64, 29.29], [2.09, 9.53, 28.7], [4.81, 10.07, 28.53], [1.17, 6.98, 27.66], [2.09, 12.75, 48.85], [1.07, 0.88, 47.58], [3.82, 0.24, 47.71], [2.14, 13.4, 47.17], [4.84, 11.01, 46.84], [3.23, 11.94, 46.43], [0.38, 12.64, 46.56], [4.98, 0.79, 45.15], [2.28, 14.1, 45.31], [4.12, 12.56, 43.96], [1.4, 11.84, 44.01], [5.14, 11.03, 43.4], [2.43, 13.39, 43.48], [0.74, 0.04, 42.95], [3.47, 0.77, 42.91], [2.52, 12.66, 41.65], [5.35, 11.75, 41.66], [1.74, 0.8, 40.38], [4.41, 0.06, 40.42], [2.74, 13.39, 39.9], [5.44, 11.03, 39.9], [3.74, 11.83, 39.42], [1.07, 12.56, 39.38], [0.13, 0.87, 38.13], [2.95, 14.11, 38.13], [4.74, 12.59, 36.85], [2.01, 11.85, 36.9], [0.34, 11.03, 36.37], [3.04, 13.38, 36.37], [1.34, 0.04, 35.89], [4.07, 0.77, 35.85], [3.13, 12.66, 34.6], [0.55, 11.75, 34.6], [2.35, 0.8, 33.32], [5.01, 0.06, 33.37], [3.34, 13.38, 32.84], [0.65, 11.03, 32.81], [4.36, 11.84, 32.36], [1.65, 12.58, 32.34], [0.81, 0.91, 31.05], [3.49, 14.08, 31.07], [5.24, 12.42, 29.91], [2.58, 11.79, 30.01], [0.99, 11.06, 29.26], [3.58, 13.25, 29.34], [1.94, 14.13, 28.8], [4.72, 0.55, 28.79], [1.01, 11.72, 27.51]], "largest_force_eV_per_A": 0.075}, "notes_on_the_results": {"warnings": ["Alone, the slab of TeO₃ has states deep in its gap, as a face that isn't fully reconstructed does. Its bare levels, the dipole and the work may therefore be far from a real surface's, and so may the line-up where the crystals hardly bond.", "The joined cell has rearranged, moving an atom of O in Y₃GaO₆ by 1.6 Å, and another search could end elsewhere.", "The crystals have begun to react or mix, and the values include that. These atoms have lost at least half of their shortest bonds to their own crystal, and are bonded to the other: 1 O of Y₃GaO₆ (from Ga to Te)."]}, "run_times": ["structure search with the learned potential PET-MAD and D3 (264 atoms): 1,156 s on 16 vCPUs (AMD EPYC).", "r²SCAN+rVV10 potentials and edges of a bulk crystal in our DFT code, 2 runs (8 to 20 atoms): 7 to 9 s each on 16 vCPUs (AMD EPYC, Intel Xeon).", "HSE06 band edges of a bulk crystal in our DFT code (20 atoms): 7 s on 60 vCPUs (AMD EPYC).", "HSE06 band edges of a bulk crystal in our DFT code (8 atoms): 11 s on 16 vCPUs (AMD EPYC).", "r²SCAN+rVV10 relaxation of a slab in our DFT code, 3 runs (120 to 264 atoms): 184 to 2,671 s each on 16 vCPUs (Intel Xeon).", "r²SCAN+rVV10 single point of a slab in our DFT code, 3 runs (120 to 264 atoms): 70 to 466 s each on 16 vCPUs (AMD EPYC, Intel Xeon)."]}